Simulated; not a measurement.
{"material": "amorphous Ge₂₃Ga₁₄S₆₃", "family": "chalcogenide glasses", "design": {"Ge": 23, "As": 0, "Sb": 0, "Si": 0, "Ga": 14, "chalcogens": {"S": 100}}, "nominal_atomic_percent": {"Ge": 23, "Ga": 14, "S": 63.0}, "method": "One small cell of this glass, which a learned potential quenched from the melt. r²SCAN-D3 in the DFT code relaxed the atoms without spin, in a cell whose volume the potential had set, and HSE06 was run on the result. A gap lies between a cell's highest filled and lowest empty levels at Γ. The gap without tail states leaves about four orbitals per hundred atoms out of each band. The formation energy is from the elements' crystals, with no correction. The quench is many orders of magnitude faster than any real melt's, and the glass has no hydrogen or pores, so a deposited film may be denser or lighter. This composition may crystallise or unmix when it is really melted. In tests r²SCAN-D3 lowered the potential's resting cells by 20 to 75 meV/atom, so the potential's structures are approximate.", "check_against_measurements": "None of these values has been checked against measurements.", "atoms_in_the_cell": {"Ga": 12, "Ge": 19, "S": 52}, "shows_crystalline_order": false, "formation_energy_ev_per_atom": -0.418, "r2scan_gap_ev": 1.761, "r2scan_gap_without_tail_states_ev": 2.338, "hse06_gap_ev": 2.388, "hse06_gap_without_tail_states_ev": 3.022, "relaxation": {"converged": true, "steps": 19, "energy_change_ev": -2.94, "largest_force_left_ev_per_angstrom": 0.044}, "structure_from_the_learned_potential": {"cubic_cell_side_angstrom": 12.903, "positions_angstrom": {"Ga": [[8.319, 2.663, 11.525], [2.395, 4.819, 1.677], [4.002, 0.525, 8.365], [8.912, 7.185, 4.685], [11.78, 0.357, 2.178], [2.184, 8.53, 5.236], [7.059, 10.245, 3.501], [11.938, 4.494, 9.295], [2.112, 1.519, 0.029], [2.198, 1.824, 3.578], [9.842, 8.471, 11.389], [3.309, 7.782, 12.174]], "Ge": [[10.955, 1.443, 5.184], [8.355, 0.381, 2.181], [4.77, 12.707, 2.158], [6.749, 2.784, 8.231], [1.799, 4.196, 5.774], [10.669, 10.948, 5.437], [2.39, 4.66, 10.848], [0.797, 10.604, 11.13], [12.147, 6.46, 6.176], [7.743, 11.992, 7.619], [8.039, 4.643, 5.846], [9.907, 11.918, 12.101], [1.154, 1.745, 9.367], [9.176, 5.582, 11.726], [4.127, 10.06, 9.828], [1.424, 7.626, 1.718], [10.726, 10.743, 8.882], [4.783, 9.635, 6.31], [5.465, 5.938, 6.954]], "S": [[1.143, 8.532, 12.549], [0.343, 5.698, 1.624], [3.845, 0.081, 0.151], [10.019, 1.79, 2.773], [12.367, 2.585, 8.213], [7.862, 6.753, 6.762], [5.339, 1.585, 6.944], [2.773, 10.513, 6.264], [4.391, 7.952, 4.859], [11.029, 7.947, 4.928], [8.535, 10.2, 12.015], [5.928, 4.365, 5.267], [1.853, 12.89, 8.222], [11.607, 11.63, 0.596], [7.4, 8.021, 3.291], [10.512, 12.643, 10.059], [6.09, 4.739, 8.945], [8.929, 11.22, 2.642], [11.713, 9.184, 10.197], [3.16, 3.626, 12.75], [8.834, 9.942, 8.046], [8.752, 3.064, 7.225], [8.419, 0.619, 12.813], [6.389, 11.078, 5.598], [2.947, 3.115, 9.3], [0.67, 1.901, 1.839], [12.194, 12.458, 4.29], [5.405, 8.897, 8.351], [1.15, 7.348, 6.897], [10.319, 3.736, 11.011], [3.315, 12.793, 3.796], [7.082, 1.568, 10.017], [10.901, 5.974, 7.934], [12.157, 11.121, 7.267], [7.485, 4.46, 12.631], [3.777, 6.324, 10.518], [12.61, 4.759, 4.869], [4.974, 12.114, 9.873], [2.007, 9.564, 9.422], [0.342, 5.397, 10.901], [3.591, 6.908, 1.489], [3.215, 3.901, 3.569], [0.485, 1.164, 11.388], [8.57, 7.012, 10.149], [9.241, 12.801, 5.867], [6.416, 1.208, 2.868], [10.392, 6.943, 0.102], [4.733, 9.497, 11.873], [9.291, 4.966, 4.105], [5.405, 10.62, 1.982], [0.986, 9.025, 3.36], [1.313, 1.959, 5.629]]}}, "structure_relaxed_by_dft": {"cubic_cell_side_angstrom": 12.903, "positions_angstrom": {"Ga": [[8.182, 2.896, 11.394], [2.371, 4.814, 1.91], [4.124, 0.386, 8.523], [8.858, 7.619, 4.306], [11.397, 0.33, 1.987], [2.199, 8.502, 5.598], [6.859, 10.2, 3.213], [11.873, 4.457, 9.657], [1.784, 1.514, 0.143], [1.878, 1.636, 3.61], [9.857, 8.486, 11.411], [3.571, 7.724, 12.414]], "Ge": [[11.393, 1.369, 5.12], [8.053, 0.455, 1.791], [4.409, 12.581, 2.022], [6.459, 3.058, 7.821], [1.839, 3.8, 6.041], [10.856, 10.907, 5.436], [2.399, 4.665, 11.087], [1.028, 10.583, 11.393], [12.56, 6.123, 6.827], [7.961, 11.695, 7.62], [8.27, 4.819, 5.379], [9.765, 11.985, 11.768], [1.178, 1.846, 9.522], [9.146, 5.702, 12.0], [4.416, 9.926, 10.027], [1.581, 7.665, 2.021], [10.941, 10.582, 8.81], [5.022, 9.494, 6.547], [5.768, 6.013, 6.084]], "S": [[1.457, 8.55, 12.835], [0.379, 5.829, 1.974], [3.277, 12.74, 0.088], [9.727, 1.817, 2.375], [12.486, 2.79, 8.29], [7.857, 6.854, 6.445], [5.029, 1.61, 6.867], [3.077, 10.459, 6.385], [4.506, 7.666, 5.202], [10.754, 8.828, 4.679], [8.474, 10.241, 11.715], [6.207, 4.538, 4.509], [1.937, 12.882, 8.642], [11.449, 11.757, 0.321], [7.281, 8.048, 2.867], [10.512, 12.611, 9.737], [5.395, 5.056, 8.043], [8.632, 11.356, 2.425], [11.865, 9.205, 10.314], [3.014, 3.517, 0.12], [9.132, 9.684, 7.983], [8.52, 3.18, 6.854], [8.149, 0.618, 12.34], [6.68, 10.647, 5.639], [2.959, 3.182, 9.532], [0.33, 1.867, 1.926], [12.151, 12.238, 4.003], [5.553, 8.644, 8.513], [1.245, 7.467, 7.374], [10.324, 3.81, 11.285], [3.178, 12.786, 3.814], [6.851, 2.077, 9.758], [10.938, 6.056, 8.236], [12.367, 10.95, 7.12], [7.517, 4.455, 12.868], [4.0, 6.128, 10.919], [12.773, 4.833, 5.157], [5.364, 11.942, 9.756], [2.272, 9.496, 9.759], [0.412, 5.564, 11.017], [3.678, 6.81, 1.764], [3.026, 3.637, 3.739], [0.221, 1.48, 11.454], [8.577, 6.951, 10.288], [9.426, 12.538, 5.855], [6.065, 1.264, 2.29], [10.355, 7.112, 0.267], [5.15, 9.268, 11.988], [9.762, 5.489, 3.972], [4.922, 10.458, 2.168], [1.319, 9.132, 3.624], [0.906, 1.626, 5.657]]}}, "run_times": ["a learned potential's quench at 0.5 K/ps in LAMMPS, 4 melts to a run, 4 runs (400 atoms): 6,430 to 8,689 s each on 4 vCPUs (AMD EPYC).", "a learned potential's quench of 6 small cells in LAMMPS (83 atoms): 437 s on 4 vCPUs (AMD EPYC).", "r²SCAN-D3 relaxation, 6 runs (77 to 83 atoms): 106 to 295 s each on 16 vCPUs (Intel Xeon).", "r²SCAN-D3 single point, 6 runs (77 to 83 atoms): 9 to 19 s each on 16 vCPUs (Intel Xeon).", "HSE06 single point, 6 runs (77 to 83 atoms): 16 to 39 s each on 16 vCPUs (Intel Xeon)."]}